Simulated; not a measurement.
{"formula": "Zn2AuGaTe4", "space_group": "I-42m", "property": "Bader charges", "method": {"name": "r²SCAN+rVV10, with Bader's analysis of the density", "program": "our DFT code", "known_error": "In our tests on over 100 crystals, our DFT code's and VASP's mean charges of an element differed by 0.01 e in the median, and by about 0.3 e at most, in perchlorates, where our DFT code's match a calculation with all the electrons."}, "notes": ["A Bader charge is not an oxidation state: in a salt it's usually smaller, and in an alloy it also counts how the atoms share the space.", "Our own script averages the atoms' charges, and gives any maximum of the density on a bond between two like atoms of a non-metal or metalloid to those atoms.", "The values leave out spin–orbit coupling.", "The remaining notes are on the crystal's structure and ground state.", "Without spin–orbit coupling, a narrow gap in r²SCAN+rVV10 of a compound of Sb, Te, Hg or Tl can be too wide as well as too narrow.", "With spin–orbit coupling a gap in r²SCAN+rVV10 is usually too narrow, so it needn't be nearer the real one than the gap without."], "values": {"mean_charges_e": {"Zn": 0.59, "Au": -0.26, "Ga": 0.71, "Te": -0.41}, "mean_basin_volumes_Å3": {"Au": 28.9, "Zn": 16.9, "Ga": 18.0, "Te": 37.3}}, "structure": {"cell": {"a": 6.161, "c": 12.129}, "sites": [["Au", "2a", 0, 0, 0], ["Zn", "4d", 0, 0.5, 0.25], ["Ga", "2b", 0, 0, 0.5], ["Te", "8i", 0.2562, 0.2562, 0.1274]], "relaxed_in": "r²SCAN+rVV10", "starting_structure": "a guess, made by putting other elements into a known structure and scaling its cell"}, "ground_state": {"method": "r²SCAN+rVV10", "program": "our DFT code", "energy_above_hull_meV_per_atom": 32, "magnetic_order": "none"}, "run_times": {"this_property": ["Our DFT code, r²SCAN+rVV10 single point with Bader charges (8 atoms, 200 k-points): 43 s on 4 vCPUs (AMD EPYC)."]}}